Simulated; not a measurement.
{"series": "Pairs of an interstitial N with a defect on a site of Al in wurtzite AlN, at the charge 0", "what_changes": "the partner", "about": "These values are gathered from the members' own records, and the series may have further members that aren't given here. A pair of members is compared in the methods that have both. The methods disagree on it if two put it in opposite orders, each by more than any stated margin, and it's otherwise too close to tell if one is within that margin. Signs are counted likewise. A percentage is null where the mean size is within the margin. Agreement between methods doesn't show that they're right.", "quantities": [{"quantity": "the relaxation volume, in Å³", "methods_and_checks": ["Plane-wave PAW DFT, from supercells' stresses, with each method on its own lattice. Against measurements, and as a share of their mean size, HSE06 missed the volumes of 12 dopants in Si, Ge, GaAs and diamond by 20% on average, the pressure shifts of 16 levels in Si, Ge, GaAs and InP by 19%, and the traceless dipoles of 6 defects in Si and diamond by 26%, with every clear sign right. Most of those levels' shifts are largely the band's own. No other host was checked, and so no oxide or nitride."], "members": [{"member": "B on a site of Al", "HSE06": 0.1, "DD-r²SCAN": 0.2, "r²SCAN": 0.3}, {"member": "Ge on a site of Al", "HSE06": 10.5, "DD-r²SCAN": 10.3, "r²SCAN": 10.8}, {"member": "Hf on a site of Al", "HSE06": 17.0, "DD-r²SCAN": 16.9, "r²SCAN": 17.1}, {"member": "Sc on a site of Al", "HSE06": 18.2, "DD-r²SCAN": 18.1, "r²SCAN": 18.3}, {"member": "Si on a site of Al", "HSE06": 6.9, "DD-r²SCAN": 6.8, "r²SCAN": 7.1}, {"member": "Y on a site of Al", "HSE06": 24.2, "DD-r²SCAN": 24.2, "r²SCAN": 24.4}, {"member": "Zr on a site of Al", "HSE06": 17.3, "DD-r²SCAN": 17.4, "r²SCAN": 17.8}], "agreement": {"margin": 0.7, "all methods": {"on_each_member's_sign": {"agree": 6, "disagree": 0, "too_close_to_tell": 1}, "on_each_pair's_order": {"agree": 19, "disagree": 0, "too_close_to_tell": 2}}, "DD-r²SCAN against HSE06": {"on_each_member's_sign": {"agree": 6, "disagree": 0, "too_close_to_tell": 1}, "on_each_pair's_order": {"agree": 19, "disagree": 0, "too_close_to_tell": 2}, "mean_difference": -0.0429, "mean_absolute_difference_as_percent_of_the_mean_size": 0.7, "mean_absolute_difference_in_changes_between_members_as_percent_of_their_mean_size": 1.4}, "r²SCAN against HSE06": {"on_each_member's_sign": {"agree": 6, "disagree": 0, "too_close_to_tell": 1}, "on_each_pair's_order": {"agree": 19, "disagree": 0, "too_close_to_tell": 2}, "mean_difference": 0.229, "mean_absolute_difference_as_percent_of_the_mean_size": 1.7, "mean_absolute_difference_in_changes_between_members_as_percent_of_their_mean_size": 1.6}}}]}